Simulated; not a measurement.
{"material": "R-3m SrCN₂(01-12) on R-3m NaTlO₂(10-14)", "family": "junctions of semiconductors and insulators", "design": {"substrate": "NaTlO2", "film": "SrCN2", "fit": 1}, "method": "One abrupt interface between two stoichiometric slabs in vacuum, at 0 K, with the film strained to the substrate. Indices are on the axes of each space group's standard setting. Each crystal was relaxed beforehand in r²SCAN+rVV10 in VASP. The learned potential PET-MAD ranked its faces and endings, and with D3 chose the arrangement, and but for magnetic metals and some other magnets set the film's thinning and inner displacements and each slab's far face, which DFT holds as they are. r²SCAN+rVV10 in our DFT code (PAW, 480 eV, dipole correction) relaxed up to 6 Å on each side of the interface, and the same atoms of each slab alone, for up to three pairs of endings. The values are those of the pair with the highest work of separation less the cost of its two cuts, which is the potential's less what the bare slabs gain in DFT. Band edges are those of the unstrained bulk crystals in HSE06, plus any spin–orbit shift from r²SCAN in VASP, lined up by the atoms' potentials in each slab's middle, and followed to the interface along any field there.", "check_against_measurements": {"summary": "The valence offsets were compared with published measurements on 103 pairs, whatever face was measured, and the conduction offsets on 40, many of them derived from measured gaps. They were 0.91 and 0.93 eV off (root mean square). Half of the valence offsets were within 0.38 eV, but 19 missed by over 1 eV, and the worst by 3.9 eV. Sorted afterwards, those with a face that is said to be made neutral by a partly filled plane, or with a warning of a field, did no better than predicting no change, and those with a gap of over 6 eV were about 1.2 eV off. The work and the dipole are unchecked. About a fifth of the library was added after this comparison: most of its magnets, ordered alloys and semimetals, every crystal of over 24 atoms, and those with Pr, Nd or a noble gas.", "properties": {"valence offset": {"bar": "missed, with a mean error in a change of 0.92 eV, against a bar of 0.35 and 1.76 for predicting no change", "least_change_taken_as_resolved": "0.95 eV"}, "conduction offset": {"bar": "missed, with a mean error in a change of 0.70 eV, against a bar of 0.35 and 1.42 for predicting no change", "least_change_taken_as_resolved": "0.95 eV"}}}, "known_limit": "Our DFT code often warns that a k-mesh, which is shifted off Γ, lacks the crystal's symmetry. For 107 bulk crystals with that warning, the HSE06 gaps were within 0.1 eV of VASP's. Its effect on the slabs is untested.", "warnings": ["Nothing tests how far the two crystals would react in time, or whether this interface could be grown. Other faces, endings or oxygen contents can give very different values."], "substrate": {"formula": "NaTlO2", "space_group": "R-3m", "lattice_lengths_A": [3.357, 3.357, 16.242], "face": "(10-14)", "cells_in_the_ending": 1, "outer_planes_before_relaxing": "NaTlO₂, NaTlO₂ at 2.4 Å", "on_the_relaxed_bare_face": "each element's outermost atom lies at a depth of 0.0 Å for O, 0.0 Å for Na and 0.1 Å for Tl", "hse06_gap_eV": 1.83, "r2scan_rvv10_gap_without_spin_orbit_coupling_eV": 1.05, "spin_orbit_coupling_included": true, "bare_ionisation_energy_eV": 6.0, "bare_electron_affinity_eV": 4.17}, "film": {"formula": "SrCN2", "space_group": "R-3m", "lattice_lengths_A": [3.952, 3.952, 15.122], "face": "(01-12)", "cells_in_the_ending": 1, "outer_planes_before_relaxing": "N, SrC at 0.5 Å, N at 1.0 Å", "on_the_relaxed_bare_face": "each element's outermost atom lies at a depth of 0.0 Å for N, 0.3 Å for C and 0.3 Å for Sr", "note": "The lattice lengths are the unstrained crystal's, and the bare levels the strained film's.", "hse06_gap_eV": 4.41, "r2scan_rvv10_gap_without_spin_orbit_coupling_eV": 3.46, "spin_orbit_coupling_included": true, "bare_ionisation_energy_eV": 5.03, "bare_electron_affinity_eV": 0.62}, "fit": "3 cells of SrCN₂(01-12) on 3 of NaTlO₂(10-14), with [20-2-1] along [20-2-1], in 67.0 Å² and 192 atoms; the film is strained by +4.4% and −2.1% in the plane and −0.5% along its normal", "values": {"valence_offset_eV": 0.88, "conduction_offset_eV": 3.46, "work_of_separation_J_per_m2": 0.62, "shortest_distance_across_A": 2.45, "interface_dipole_eV": -0.09, "alignment": "staggered (type II), with the lower conduction edge in NaTlO₂ and the higher valence edge in SrCN₂"}, "standard_errors": {}, "definitions": {"valence_offset_eV": "The film's valence edge less the substrate's.", "conduction_offset_eV": "The film's conduction edge less the substrate's.", "work_of_separation_J_per_m2": "The energy to part the interface into two relaxed slabs, with the film still strained.", "shortest_distance_across_A": "The shortest distance between an atom of the substrate and one of the film.", "interface_dipole_eV": "How far joining raises the film's levels against the substrate's, from where a common vacuum level puts them."}, "search": ["the learned potential PET-MAD, with D3's dispersion, relaxed 32 placings, and has a work of separation of 0.64 J/m² for this one", "NaTlO₂ ends, before relaxing and in one cell of its face, in NaTlO₂, NaTlO₂ at 2.4 Å", "SrCN₂ ends, before relaxing and in one cell of its face, in N, SrC at 0.5 Å, N at 1.0 Å"], "other_endings": [], "bonding": "shortest distance across 2.45 Å (N–Tl, the film's atom first); contacts within 1.17 times their covalent radii and 0.7 Å of both atoms' shortest: N–Tl 1.5 per nm² at 2.45 Å, N–Na 1.5 per nm² at 2.62 Å, Sr–O 4.5 per nm² at 2.64–2.76 Å, Sr–Na 1.5 per nm² at 3.36 Å", "structure": {"cell_A": [[0.0, 6.658, 0.0], [-10.07, 0.0, 0.0], [0.0, 0.0, 53.76]], "symbols": "O Na Tl O O Na Tl O O Na Tl O O Na Tl O O Na Tl O O Na Tl O O Na Tl O O Na Tl O O Na Tl O O Na Tl O O Na Tl O O Na Tl O O Na Tl O O Na Tl O O Na Tl O O Na Tl O O Na Tl O O Na Tl O O Na Tl O O Na Tl O O Na Tl O O Na Tl O O Na Tl O O Na Tl O O Na Tl O O Na Tl O O Na Tl O O Na Tl O O Na Tl O O Na Tl O N Sr C N N Sr C N N Sr C N N Sr C N N Sr C N N Sr C N N Sr C N N Sr C N N Sr C N N Sr C N N Sr C N N Sr C N N Sr C N N Sr C N N Sr C N N Sr C N N Sr C N N Sr C N", "substrate_atoms": 120, "positions_from_the_learned_potential_A": [[-6.71, 6.57, 6.97], [-5.03, 4.78, 7.0], [-5.03, 1.35, 7.08], [-6.72, 2.93, 7.08], [-5.04, 1.55, 9.39], [-6.71, 6.44, 9.43], [-6.71, 3.1, 9.41], [-5.04, 4.68, 9.46], [-6.71, 3.23, 11.71], [-5.03, 1.47, 11.77], [-5.03, 4.8, 11.77], [-6.71, 6.38, 11.84], [-5.03, 4.92, 14.07], [-6.71, 3.16, 14.14], [-6.71, 6.49, 14.14], [-5.03, 1.41, 14.2], [-6.71, 6.61, 16.44], [-5.03, 4.86, 16.5], [-5.03, 1.53, 16.5], [-6.71, 3.1, 16.57], [-5.03, 1.65, 18.8], [-6.71, 6.55, 18.87], [-6.71, 3.22, 18.87], [-5.03, 4.79, 18.93], [-6.71, 3.34, 21.16], [-5.03, 1.58, 21.23], [-5.03, 4.91, 21.23], [-6.71, 6.49, 21.29], [-5.03, 5.03, 23.53], [-6.71, 3.27, 23.59], [-6.71, 6.6, 23.59], [-5.03, 1.52, 23.66], [-6.7, 0.08, 25.92], [-5.03, 4.96, 25.89], [-5.04, 1.62, 25.96], [-6.7, 3.19, 26.0], [-5.06, 1.82, 28.51], [-6.61, 6.61, 28.34], [-3.39, 3.32, 28.23], [-5.02, 4.8, 28.2], [-3.35, 6.57, 6.97], [-1.68, 4.78, 7.0], [-1.67, 1.35, 7.08], [-3.36, 2.93, 7.08], [-1.68, 1.55, 9.39], [-3.36, 6.44, 9.43], [-3.36, 3.1, 9.41], [-1.68, 4.68, 9.46], [-3.36, 3.23, 11.71], [-1.68, 1.47, 11.77], [-1.68, 4.8, 11.77], [-3.36, 6.38, 11.84], [-1.68, 4.92, 14.07], [-3.36, 3.16, 14.14], [-3.36, 6.49, 14.14], [-1.68, 1.41, 14.2], [-3.36, 6.61, 16.44], [-1.68, 4.86, 16.5], [-1.68, 1.53, 16.5], [-3.36, 3.1, 16.57], [-1.68, 1.65, 18.8], [-3.36, 6.55, 18.87], [-3.36, 3.22, 18.87], [-1.68, 4.79, 18.93], [-3.36, 3.34, 21.16], [-1.68, 1.58, 21.23], [-1.68, 4.91, 21.23], [-3.36, 6.49, 21.29], [-1.68, 5.03, 23.53], [-3.36, 3.27, 23.59], [-3.36, 6.6, 23.59], [-1.68, 1.52, 23.66], [-3.36, 0.08, 25.93], [-1.68, 4.95, 25.93], [-1.66, 1.66, 25.93], [-3.38, 3.19, 25.97], [-1.66, 1.79, 28.18], [-3.34, 6.63, 28.5], [-10.03, 3.33, 28.42], [-1.74, 4.73, 28.72], [-10.06, 6.57, 6.97], [-8.39, 4.78, 7.0], [-8.39, 1.35, 7.08], [-0.01, 2.93, 7.08], [-8.39, 1.55, 9.39], [-0.0, 6.44, 9.43], [-0.0, 3.1, 9.41], [-8.39, 4.68, 9.46], [-10.07, 3.23, 11.71], [-8.39, 1.47, 11.77], [-8.39, 4.8, 11.77], [-10.07, 6.38, 11.84], [-8.39, 4.92, 14.07], [-10.07, 3.16, 14.14], [-10.07, 6.49, 14.14], [-8.39, 1.41, 14.2], [-10.07, 6.61, 16.44], [-8.39, 4.86, 16.5], [-8.39, 1.53, 16.5], [-10.07, 3.1, 16.57], [-8.39, 1.65, 18.8], [-10.07, 6.55, 18.87], [-10.07, 3.22, 18.87], [-8.39, 4.79, 18.93], [-10.07, 3.34, 21.16], [-8.39, 1.58, 21.23], [-8.39, 4.91, 21.23], [-10.07, 6.49, 21.29], [-8.39, 5.03, 23.53], [-10.07, 3.27, 23.59], [-10.07, 6.6, 23.59], [-8.39, 1.52, 23.66], [-0.0, 0.05, 25.9], [-8.41, 4.98, 25.96], [-8.4, 1.65, 25.96], [-10.05, 3.24, 26.07], [-8.32, 1.82, 28.26], [-0.14, 6.6, 28.26], [-6.73, 3.46, 28.27], [-8.41, 4.96, 28.52], [-3.65, 0.32, 46.79], [-1.12, 0.13, 46.46], [-1.09, 3.42, 46.51], [-1.89, 4.3, 46.18], [-1.14, 0.14, 43.9], [-8.63, 6.53, 43.52], [-1.92, 0.98, 43.46], [-2.7, 1.83, 43.03], [-2.07, 4.43, 40.89], [-2.76, 1.99, 40.39], [-9.47, 0.88, 40.39], [-0.09, 1.76, 39.89], [-2.89, 2.18, 37.79], [-0.22, 1.96, 37.29], [-0.22, 5.29, 37.29], [-0.92, 6.18, 36.79], [-3.65, 6.57, 34.67], [-1.07, 6.35, 34.15], [-1.06, 3.01, 34.24], [-1.84, 3.86, 33.81], [-0.97, 6.39, 31.49], [-1.94, 3.94, 31.2], [-1.85, 0.57, 31.26], [-2.73, 1.39, 31.05], [-7.0, 4.76, 46.79], [-4.48, 4.57, 46.46], [-4.44, 1.2, 46.51], [-5.25, 2.08, 46.18], [-4.5, 4.58, 43.9], [-1.92, 4.31, 43.52], [-5.28, 5.42, 43.46], [-6.06, 6.27, 43.03], [-5.42, 2.21, 40.89], [-6.12, 6.42, 40.39], [-2.76, 5.32, 40.39], [-3.45, 6.2, 39.89], [-6.24, 6.62, 37.79], [-3.58, 6.4, 37.29], [-3.58, 3.07, 37.29], [-4.27, 3.96, 36.79], [-7.01, 4.31, 34.67], [-4.43, 4.08, 34.17], [-4.43, 0.76, 34.22], [-5.2, 1.6, 33.78], [-4.49, 4.15, 31.53], [-5.24, 1.67, 31.12], [-5.26, 5.04, 31.17], [-6.04, 5.92, 30.83], [-0.29, 2.54, 46.79], [-7.83, 2.35, 46.46], [-7.8, 5.63, 46.51], [-8.61, 6.52, 46.18], [-7.86, 2.36, 43.9], [-5.28, 2.09, 43.52], [-8.64, 3.2, 43.46], [-9.41, 4.05, 43.03], [-8.78, 6.65, 40.89], [-9.47, 4.2, 40.39], [-6.11, 3.1, 40.39], [-6.81, 3.98, 39.89], [-9.6, 4.4, 37.79], [-6.94, 4.18, 37.29], [-6.94, 0.85, 37.29], [-7.63, 1.74, 36.79], [-0.29, 2.15, 34.67], [-7.77, 1.81, 34.17], [-7.79, 5.14, 34.21], [-8.56, 5.97, 33.74], [-7.84, 1.79, 31.54], [-8.55, 5.86, 31.09], [-8.72, 2.57, 31.2], [-9.58, 3.39, 30.88]], "relaxed_positions_A": [[-6.71, 6.57, 6.97], [-5.03, 4.78, 7.0], [-5.03, 1.35, 7.08], [-6.72, 2.93, 7.08], [-5.04, 1.55, 9.39], [-6.71, 6.44, 9.43], [-6.71, 3.1, 9.41], [-5.04, 4.68, 9.46], [-6.71, 3.23, 11.71], [-5.03, 1.47, 11.77], [-5.03, 4.8, 11.77], [-6.71, 6.38, 11.84], [-5.03, 4.92, 14.07], [-6.71, 3.16, 14.14], [-6.71, 6.49, 14.14], [-5.03, 1.41, 14.2], [-6.71, 6.61, 16.44], [-5.03, 4.86, 16.5], [-5.03, 1.53, 16.5], [-6.71, 3.1, 16.57], [-5.03, 1.65, 18.8], [-6.71, 6.55, 18.87], [-6.71, 3.22, 18.87], [-5.03, 4.79, 18.93], [-6.71, 3.34, 21.16], [-5.03, 1.58, 21.23], [-5.03, 4.91, 21.23], [-6.71, 6.49, 21.29], [-5.03, 5.03, 23.53], [-6.71, 3.27, 23.59], [-6.71, 6.6, 23.59], [-5.03, 1.52, 23.66], [-6.7, 0.07, 25.9], [-5.02, 4.95, 25.89], [-5.04, 1.61, 25.97], [-6.69, 3.18, 25.99], [-5.04, 1.8, 28.49], [-6.62, 6.59, 28.36], [-3.4, 3.31, 28.26], [-5.04, 4.79, 28.18], [-3.35, 6.57, 6.97], [-1.68, 4.78, 7.0], [-1.67, 1.35, 7.08], [-3.36, 2.93, 7.08], [-1.68, 1.55, 9.39], [-3.36, 6.44, 9.43], [-3.36, 3.1, 9.41], [-1.68, 4.68, 9.46], [-3.36, 3.23, 11.71], [-1.68, 1.47, 11.77], [-1.68, 4.8, 11.77], [-3.36, 6.38, 11.84], [-1.68, 4.92, 14.07], [-3.36, 3.16, 14.14], [-3.36, 6.49, 14.14], [-1.68, 1.41, 14.2], [-3.36, 6.61, 16.44], [-1.68, 4.86, 16.5], [-1.68, 1.53, 16.5], [-3.36, 3.1, 16.57], [-1.68, 1.65, 18.8], [-3.36, 6.55, 18.87], [-3.36, 3.22, 18.87], [-1.68, 4.79, 18.93], [-3.36, 3.34, 21.16], [-1.68, 1.58, 21.23], [-1.68, 4.91, 21.23], [-3.36, 6.49, 21.29], [-1.68, 5.03, 23.53], [-3.36, 3.27, 23.59], [-3.36, 6.6, 23.59], [-1.68, 1.52, 23.66], [-3.36, 0.07, 25.91], [-1.69, 4.94, 25.96], [-1.66, 1.66, 25.94], [-3.38, 3.17, 25.98], [-1.65, 1.77, 28.18], [-3.34, 6.62, 28.53], [-10.03, 3.32, 28.44], [-1.77, 4.72, 28.7], [-10.06, 6.57, 6.97], [-8.39, 4.78, 7.0], [-8.39, 1.35, 7.08], [-0.01, 2.93, 7.08], [-8.39, 1.55, 9.39], [-0.0, 6.44, 9.43], [-0.0, 3.1, 9.41], [-8.39, 4.68, 9.46], [-10.07, 3.23, 11.71], [-8.39, 1.47, 11.77], [-8.39, 4.8, 11.77], [-10.07, 6.38, 11.84], [-8.39, 4.92, 14.07], [-10.07, 3.16, 14.14], [-10.07, 6.49, 14.14], [-8.39, 1.41, 14.2], [-10.07, 6.61, 16.44], [-8.39, 4.86, 16.5], [-8.39, 1.53, 16.5], [-10.07, 3.1, 16.57], [-8.39, 1.65, 18.8], [-10.07, 6.55, 18.87], [-10.07, 3.22, 18.87], [-8.39, 4.79, 18.93], [-10.07, 3.34, 21.16], [-8.39, 1.58, 21.23], [-8.39, 4.91, 21.23], [-10.07, 6.49, 21.29], [-8.39, 5.03, 23.53], [-10.07, 3.27, 23.59], [-10.07, 6.6, 23.59], [-8.39, 1.52, 23.66], [0.0, 0.05, 25.9], [-8.41, 4.98, 25.98], [-8.4, 1.65, 25.97], [-10.05, 3.23, 26.07], [-8.29, 1.82, 28.24], [-0.15, 6.6, 28.29], [-6.74, 3.46, 28.27], [-8.43, 4.95, 28.5], [-3.65, 0.29, 46.74], [-1.12, 0.11, 46.41], [-1.09, 3.39, 46.46], [-1.9, 4.28, 46.13], [-1.14, 0.12, 43.85], [-8.63, 6.5, 43.47], [-1.92, 0.96, 43.42], [-2.7, 1.8, 42.98], [-2.07, 4.4, 40.84], [-2.76, 1.96, 40.34], [-9.47, 0.85, 40.34], [-0.1, 1.74, 39.84], [-2.89, 2.16, 37.74], [-0.23, 1.94, 37.24], [-0.22, 5.27, 37.24], [-0.92, 6.16, 36.74], [-3.66, 6.56, 34.62], [-1.08, 6.36, 34.13], [-1.06, 3.02, 34.21], [-1.84, 3.88, 33.8], [-0.96, 6.42, 31.44], [-1.95, 3.96, 31.22], [-1.84, 0.6, 31.22], [-2.73, 1.42, 31.03], [-7.0, 4.73, 46.74], [-4.48, 4.55, 46.41], [-4.45, 1.17, 46.46], [-5.25, 2.06, 46.13], [-4.5, 4.55, 43.85], [-1.92, 4.28, 43.47], [-5.28, 5.4, 43.42], [-6.06, 6.24, 42.98], [-5.42, 2.18, 40.84], [-6.12, 6.4, 40.34], [-2.76, 5.29, 40.34], [-3.45, 6.18, 39.84], [-6.25, 6.6, 37.74], [-3.58, 6.38, 37.24], [-3.58, 3.05, 37.24], [-4.27, 3.94, 36.74], [-7.01, 4.3, 34.62], [-4.44, 4.08, 34.16], [-4.44, 0.75, 34.19], [-5.21, 1.6, 33.76], [-4.5, 4.15, 31.5], [-5.23, 1.66, 31.14], [-5.28, 5.04, 31.16], [-6.05, 5.93, 30.83], [-0.29, 2.51, 46.74], [-7.84, 2.33, 46.41], [-7.8, 5.61, 46.46], [-8.61, 6.49, 46.13], [-7.86, 2.34, 43.85], [-5.28, 2.07, 43.47], [-8.64, 3.18, 43.42], [-9.42, 4.02, 42.98], [-8.78, 6.62, 40.84], [-9.47, 4.18, 40.34], [-6.12, 3.07, 40.34], [-6.81, 3.96, 39.84], [-9.6, 4.38, 37.74], [-6.94, 4.16, 37.24], [-6.94, 0.83, 37.24], [-7.63, 1.72, 36.74], [-0.28, 2.16, 34.63], [-7.78, 1.8, 34.16], [-7.8, 5.13, 34.18], [-8.58, 5.97, 33.73], [-7.84, 1.81, 31.52], [-8.55, 5.85, 31.12], [-8.72, 2.58, 31.18], [-9.6, 3.38, 30.85]], "largest_force_eV_per_A": 0.043}, "run_times": ["structure search with the learned potential PET-MAD and D3 (192 atoms): 404 s on 16 vCPUs (AMD EPYC).", "r²SCAN+rVV10 potentials and edges of a bulk crystal in our DFT code, 2 runs (4 atoms): 8 to 12 s each on 16 vCPUs (AMD EPYC).", "HSE06 band edges of a bulk crystal in our DFT code, 2 runs (4 atoms): 6 to 7 s each on 16 vCPUs (AMD EPYC).", "r²SCAN+rVV10 relaxation of a slab in our DFT code, 3 runs (72 to 192 atoms): 156 to 810 s each on 16 vCPUs (AMD EPYC, Intel Xeon).", "r²SCAN+rVV10 single point of a slab in our DFT code, 3 runs (72 to 192 atoms): 31 to 142 s each on 16 vCPUs (AMD EPYC, Intel Xeon)."]}